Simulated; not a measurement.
{"material": "amorphous Ge₄₀Ga₁₄S₂₃Te₂₃", "family": "chalcogenide glasses", "design": {"Ge": 40, "As": 0, "Sb": 0, "Si": 0, "Ga": 14, "chalcogens": {"Te": 50, "S": 50}}, "nominal_atomic_percent": {"Ge": 40, "Ga": 14, "S": 23.0, "Te": 23.0}, "method": "One small cell of this glass, which a learned potential quenched from the melt. r²SCAN-D3 in the DFT code relaxed the atoms without spin, in a cell whose volume the potential had set, and HSE06 was run on the result. A gap lies between a cell's highest filled and lowest empty levels at Γ. The gap without tail states leaves about four orbitals per hundred atoms out of each band. The formation energy is from the elements' crystals, with no correction. The quench is many orders of magnitude faster than any real melt's, and the glass has no hydrogen or pores, so a deposited film may be denser or lighter. This composition may crystallise or unmix when it is really melted. In tests r²SCAN-D3 lowered the potential's resting cells by 20 to 75 meV/atom, so the potential's structures are approximate.", "check_against_measurements": "None of these values has been checked against measurements.", "atoms_in_the_cell": {"Ga": 12, "Ge": 33, "S": 19, "Te": 19}, "shows_crystalline_order": false, "formation_energy_ev_per_atom": -0.137, "r2scan_gap_ev": 0.405, "r2scan_gap_without_tail_states_ev": 1.277, "hse06_gap_ev": 0.553, "hse06_gap_without_tail_states_ev": 1.614, "relaxation": {"converged": true, "steps": 25, "energy_change_ev": -2.456, "largest_force_left_ev_per_angstrom": 0.04}, "structure_from_the_learned_potential": {"cubic_cell_side_angstrom": 13.123, "positions_angstrom": {"Ga": [[7.47, 6.742, 10.415], [4.416, 8.262, 0.15], [13.106, 5.139, 4.101], [11.473, 3.016, 1.213], [11.491, 8.388, 6.84], [8.396, 3.206, 9.747], [12.709, 5.698, 8.438], [2.888, 4.73, 10.696], [2.029, 7.954, 3.013], [3.075, 5.794, 6.978], [7.826, 9.557, 7.307], [8.875, 6.015, 7.162]], "Ge": [[0.579, 1.271, 12.587], [10.187, 2.762, 6.656], [1.897, 13.071, 9.91], [0.0, 2.672, 4.401], [4.004, 5.262, 4.669], [3.748, 2.776, 4.546], [9.544, 11.51, 12.827], [11.882, 7.228, 4.713], [5.948, 1.811, 7.666], [0.352, 1.673, 2.06], [2.568, 12.472, 5.543], [1.871, 1.744, 5.766], [10.644, 9.518, 11.531], [1.725, 2.165, 8.2], [0.57, 10.948, 5.614], [10.077, 11.989, 8.112], [2.923, 1.602, 2.477], [6.12, 0.746, 1.182], [9.815, 12.823, 1.86], [11.115, 1.256, 4.844], [4.731, 12.023, 4.235], [6.77, 0.374, 11.641], [2.104, 10.593, 11.054], [10.518, 4.065, 10.696], [7.227, 4.682, 0.21], [5.964, 12.456, 8.607], [2.666, 2.594, 11.972], [9.693, 6.895, 3.264], [5.768, 8.23, 2.228], [7.734, 9.783, 2.139], [0.279, 9.556, 7.748], [1.891, 8.651, 9.424], [0.974, 10.238, 0.238]], "S": [[11.782, 2.617, 12.079], [7.486, 10.608, 0.052], [3.278, 3.938, 8.482], [7.431, 5.141, 8.732], [2.144, 5.626, 3.238], [0.043, 8.82, 3.711], [9.943, 10.148, 6.556], [10.66, 6.881, 8.408], [0.832, 6.203, 6.636], [9.735, 8.799, 1.985], [9.53, 4.589, 5.553], [9.059, 0.003, 11.326], [2.144, 8.128, 0.71], [12.38, 8.831, 12.852], [4.019, 12.706, 2.054], [6.637, 2.608, 10.991], [8.432, 1.795, 7.901], [3.751, 0.961, 10.834], [6.677, 11.405, 6.69]], "Te": [[7.324, 7.575, 5.793], [7.653, 9.286, 9.855], [12.248, 3.144, 8.508], [3.363, 11.745, 7.968], [4.064, 7.867, 8.206], [12.077, 10.954, 9.702], [6.006, 1.523, 4.949], [12.314, 13.006, 6.784], [9.069, 2.25, 1.814], [4.585, 10.412, 11.806], [12.336, 12.436, 2.636], [0.824, 6.441, 10.667], [5.155, 6.149, 11.772], [6.886, 5.865, 2.695], [9.365, 6.209, 12.19], [4.462, 2.956, 0.819], [11.689, 5.571, 1.658], [8.139, 11.865, 3.65], [4.153, 8.935, 4.196]]}}, "structure_relaxed_by_dft": {"cubic_cell_side_angstrom": 13.123, "positions_angstrom": {"Ga": [[7.563, 6.811, 10.26], [4.511, 8.05, 0.072], [12.88, 4.935, 3.917], [11.592, 2.89, 1.081], [11.33, 8.567, 6.746], [8.744, 3.366, 9.821], [12.682, 5.917, 8.259], [2.844, 4.901, 10.571], [1.996, 7.675, 2.98], [3.148, 6.016, 6.734], [7.731, 9.636, 7.297], [8.854, 6.045, 7.076]], "Ge": [[0.532, 1.246, 12.397], [10.175, 2.692, 6.447], [1.722, 0.74, 9.925], [12.995, 2.516, 4.463], [4.063, 5.342, 4.457], [3.697, 2.835, 4.554], [9.564, 11.294, 12.623], [12.149, 7.123, 4.87], [6.191, 2.302, 7.691], [0.36, 1.508, 2.2], [2.755, 12.62, 5.888], [1.859, 1.841, 5.753], [10.703, 9.228, 11.573], [1.632, 2.495, 8.086], [0.656, 11.206, 5.956], [10.065, 11.881, 8.294], [2.935, 1.615, 2.471], [6.049, 0.621, 1.418], [9.964, 12.533, 1.706], [11.085, 0.963, 4.891], [5.185, 12.074, 4.977], [6.716, 0.183, 11.531], [2.087, 10.667, 11.144], [10.841, 4.338, 10.859], [6.84, 4.105, 12.842], [5.895, 13.077, 8.859], [2.492, 2.923, 12.018], [9.696, 6.815, 3.272], [5.839, 7.941, 2.157], [7.665, 9.619, 2.037], [0.192, 9.565, 7.819], [2.059, 8.831, 9.313], [1.067, 8.945, 12.586]], "S": [[11.538, 2.255, 11.997], [7.565, 10.281, 13.035], [3.146, 4.225, 8.382], [7.506, 5.143, 8.682], [1.994, 5.413, 3.305], [0.097, 8.685, 3.616], [9.829, 10.31, 6.491], [10.611, 6.984, 8.336], [0.869, 6.699, 6.616], [9.728, 8.93, 2.424], [9.496, 4.562, 5.502], [8.98, 12.936, 11.209], [2.327, 7.435, 0.644], [12.228, 8.942, 0.288], [4.041, 12.787, 2.128], [6.84, 2.593, 10.919], [8.617, 1.863, 7.978], [3.656, 1.278, 10.983], [6.474, 11.638, 7.062]], "Te": [[7.302, 7.641, 5.765], [7.741, 9.35, 9.845], [12.208, 3.372, 8.381], [3.267, 12.184, 8.434], [4.186, 8.018, 8.103], [12.076, 10.884, 9.869], [5.973, 1.597, 4.982], [12.276, 13.083, 7.1], [9.38, 1.947, 2.064], [4.516, 10.328, 12.002], [12.487, 12.167, 2.654], [0.82, 6.64, 10.505], [5.143, 6.054, 11.484], [7.203, 5.777, 2.687], [8.896, 5.965, 12.343], [4.066, 3.393, 0.928], [11.804, 5.414, 1.502], [7.789, 11.954, 3.236], [4.16, 8.718, 4.013]]}}, "run_times": ["a learned potential's quench at 0.5 K/ps in LAMMPS, 4 melts to a run, 4 runs (400 atoms): 5,385 to 8,041 s each on 4 vCPUs (AMD EPYC, Intel Xeon).", "a learned potential's quench of 6 small cells in LAMMPS (83 atoms): 294 s on 4 vCPUs (AMD EPYC).", "r²SCAN-D3 relaxation, 6 runs (77 to 83 atoms): 162 to 381 s each on 16 vCPUs (Intel Xeon).", "r²SCAN-D3 single point, 6 runs (77 to 83 atoms): 13 to 28 s each on 16 vCPUs (Intel Xeon).", "HSE06 single point, 6 runs (77 to 83 atoms): 31 to 74 s each on 16 vCPUs (Intel Xeon)."]}